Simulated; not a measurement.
{"formula": "NbS2", "space_group": "P-6m2", "property": "orbital make-up of the electronic states", "method": {"name": "r²SCAN+rVV10, with Löwdin's projections of the states", "program": "our DFT code", "known_error": "In our tests on 61 crystals, our DFT code and VASP agreed within 0.05 eV on a centre and 1 point on a share nine times in ten, but another choice of orbitals often changes a share by 10 to 60% of itself, and typically moves a centre by 0.1 eV, or by 0.3 for an early metal's d and 0.7 for a metal's p."}, "notes": ["Our DFT code projects the states on free atoms' orbitals, made orthogonal by Löwdin's method, and our own script averages over energy, so counts and shares are approximate.", "A shell's centre is the mean energy of the middle 80% of its filled states, over all its element's atoms, and its marks are the means around their 10% and 90% points. Its count includes its share of the bonds, so a formally empty shell has one too.", "Energies are from the Fermi level, and states are counted down to −17 eV. A shell may have gaps between its marks, so its centre is a mean and needn't be a level. Weight in a distant band can pull a mark far out, and the centre too.", "Densities of states are of both spins, and are converged to about 5%, except beside narrow peaks and in dips. Those at the Fermi level are averaged over about 0.1 eV, so beside a steep edge they take in its tail.", "The rest of the states lies in shells that aren't named, such as most elements' outer s, or in no orbital, as between the atoms. Most metals' empty p shells aren't projected on, so their neighbours' counts and shares take in part of that weight.", "The remaining notes are on the crystal's structure and ground state.", "r²SCAN+rVV10 can give a metal moments that are too large, or that the real one lacks, and can choose the wrong order."], "caution": "The crystal's structure or ground state is in some doubt; see the notes after the results.", "structure": {"cell": {"a": 3.344, "c": 24.343}, "sites": [["Nb", "1a", 0, 0, 0], ["Nb", "1d", "1/3", "2/3", 0.5], ["Nb", "2g", 0, 0, 0.2484], ["S", "2g", 0, 0, 0.4359], ["S", "2h", "1/3", "2/3", 0.064], ["S", "2i", "2/3", "1/3", 0.1845], ["S", "2i", "2/3", "1/3", 0.3126]], "relaxed_in": "r²SCAN+rVV10", "starting_structure": "a guess, made by putting other elements into another crystal's structure, and relaxing or resizing it with learned potentials"}, "values": {"filled_shells": {"Nb 4d": {"electrons_per_atom": 4.0, "centre_eV": null, "lower_mark_eV": null, "upper_mark_eV": -0.6}, "S 3p": {"electrons_per_atom": 4.4, "centre_eV": -3.2, "lower_mark_eV": -5.2, "upper_mark_eV": -1.4}}, "states_at_the_fermi_level_per_eV_per_atom": 0.49, "mean_states_per_eV_per_atom_in_ranges_from_the_fermi_level": {"−1.5 to 0 eV": 0.41, "−0.3 to 0 eV": 0.22, "0 to 0.3 eV": 0.63, "0 to 1.5 eV": 0.22}, "shares_at_the_fermi_level_percent": {"Nb 4d": 76, "S 3p": 18, "the rest": 6}, "states_at_the_fermi_level_per_eV_per_atom_of_its_element": {"Nb 4d": 1.11, "S 3p": 0.13}}, "ground_state": {"method": "r²SCAN+rVV10", "program": "our DFT code", "energy_above_hull_meV_per_atom": 0, "magnetic_order": "ferromagnetic", "kind_of_order_is_decided_in_this_method": false}, "notes_on_the_results": {"notes": ["Part of Nb 4d lies far down, among the s bands, which pull its lower mark down to −9.3 eV, and can pull its centre too, which comes out at −3.36 eV, so neither is given as a value.", "Within 1.5 eV of the Fermi level the density of states, per eV and atom and averaged over about 0.1 eV, is highest (0.76) at the lower end of that range. Within 1.5 eV of the Fermi level it is lowest (0.021) at +1.40 eV.", "The remaining notes are on the crystal's structure and ground state.", "The magnetic order is undecided, since the lowest states are too close to rank with confidence."]}, "run_times": {"this_property": ["Our DFT code, r²SCAN+rVV10 single point with density of states (12 atoms, 432 k-points, 1,587-point k-mesh for the density of states, spin-polarised): 47 s on 16 vCPUs (AMD EPYC)."]}}